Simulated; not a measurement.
{"formula": "ZrS", "space_group": "P6_3/mmc", "property": "plasma frequency and Fermi velocity", "method": {"name": "r²SCAN", "program": "The DFT code and BoltzTraP2 26.3.1", "known_error": "In our tests on 28 metals, its plasma frequencies missed the measured ones by 13% in the median and were mostly too high, most of all in the magnets Fe and FeSn, at 1.7 and 2.6 times the measured."}, "notes": ["BoltzTraP2 interpolated the bands from 1400 irreducible k-points. The sums over the Fermi surface are at 300 K, without spin–orbit coupling. The plasma frequency is Drude's, unscreened. All electrons are taken to have one mean free path λ, which isn't calculated. Correlations that make electrons heavier are left out."], "structure": {"cell": {"a": 3.403, "c": 7.069}, "sites": [["Zr", "2a", 0, 0, 0], ["S", "2c", "1/3", "2/3", 0.25]], "relaxed_in": "r²SCAN", "starting_structure": "a guess, made by putting other elements into a known structure and scaling its cell"}, "values": {"plasma_frequency_eV": 3.73, "rms_fermi_velocity_1e5_m_per_s": 4.55, "resistivity_times_mean_free_path_1e-16_ohm_m2": 20.2, "lowest_plasma_frequency_eV": 3.69, "highest_plasma_frequency_eV": 3.75, "resistivity_times_mean_free_path_along_best_axis_1e-16_ohm_m2": 19.7, "resistivity_times_mean_free_path_along_worst_axis_1e-16_ohm_m2": 21.2}, "ground_state": {"method": "r²SCAN", "program": "dft", "energy_above_hull_meV_per_atom": 104, "magnetic_order": "none"}, "notes_on_the_results": {"notes": ["The plasma frequency is 3.75 eV in the ab plane and 3.69 along c, with a root mean square of 3.73. On their own k-mesh, these sums have 0.46 states per eV and atom at the Fermi level.", "The resistivity times λ is 19.7 × 10⁻¹⁶ Ω m² in the ab plane and 21.2 along c, with a harmonic mean of 20.2.", "The remaining notes are on the crystal's structure and ground state.", "The crystal's relaxation began in space group Pnma with 8 atoms in the primitive cell, and ended within 0.03 Å of the higher symmetry of space group P6_3/mmc.", "The crystal lies 104 meV per atom above another structure of this formula, one built by analogy with a form of HfS, in space group P-6m2."]}, "run_times": {"this_property": ["r²SCAN single point with band energies, 6 runs (4 atoms, 864 k-points): from 7 s (bands at 96 k-points) to 11 s (bands at 320 k-points) on 4 vCPUs (AMD EPYC), summing to 49 s.", "r²SCAN single point with band energies (4 atoms, 864 k-points, bands at 1,400 k-points): 7 s on 16 vCPUs (AMD EPYC).", "BoltzTraP2, band interpolation and Boltzmann transport, 4 runs (4 atoms, 5 bands): from 9 s (96 irreducible k-points) to 21 s (1,400 irreducible k-points) on 4 vCPUs (AMD EPYC), summing to 48 s.", "Together these used 8.3 vCPU-minutes."]}}